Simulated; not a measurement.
{"title": "In(CH₃)₃(g) → In(CH₃)₂* + CH₃*, at two top atoms that face each other across a trough (bare Ga and bare N) on GaN(10-10)", "sort": "dissociative adsorption", "series": [{"series": "dissociative adsorption, as the site changes (reaction: In(CH₃)₃(g) → In(CH₃)₂* + CH₃*; crystal: GaN; face: (10-10); cover of the other sites: none)", "what_changes": "the site", "here": "at two top atoms that face each other across a trough (bare Ga and bare N)"}, {"series": "dissociative adsorption, as the reaction changes (crystal: GaN; face: (10-10); cover of the other sites: none; at two top atoms that face each other across a trough (bare Ga and bare N))", "what_changes": "the reaction", "here": "In(CH₃)₃(g) → In(CH₃)₂* + CH₃*"}, {"series": "dissociative adsorption, as the crystal changes (reaction: In(CH₃)₃(g) → In(CH₃)₂* + CH₃*; face: (10-10); cover of the other sites: none; site: two top atoms that face each other across a trough)", "what_changes": "the crystal", "here": "GaN, at two top atoms that face each other across a trough (bare Ga and bare N)"}], "method": "The structures were to be converged with r²SCAN+rVV10 on a slab, in the DFT code, after any search for them with a learned potential.", "no_result": "It reacted in another way first. Nor did the potential find a product that holds together.", "run_times": ["relaxations with the learned potential PET-MAD and D3(BJ) (112 atoms): 22 s on 8 vCPUs (Intel Xeon).", "search for the step's paths with the learned potential PET-MAD and D3(BJ) (125 atoms): 2,906 s on 16 vCPUs (AMD EPYC).", "r²SCAN+rVV10 relaxation, with the learned potential PET-MAD choosing the steps, 3 runs (112 to 125 atoms): 55 to 566 s each on 16 vCPUs (AMD EPYC, AMD EPYC 9755).", "r²SCAN+rVV10 single point, with a search for lower electronic states, 3 runs (112 to 125 atoms): 89 to 346 s each on 16 vCPUs (AMD EPYC, Intel Xeon).", "r²SCAN+rVV10 relaxation of a molecule in the DFT code, with the learned potential PET-MAD choosing the steps (13 atoms): 17 s on 8 vCPUs (AMD EPYC).", "r²SCAN+rVV10 single point of a molecule in the DFT code, with a search for lower electronic states (13 atoms): 26 s on 8 vCPUs (AMD EPYC).", "r²SCAN+rVV10 search for saddles and their ends in the DFT code, with the learned potential PET-MAD choosing the steps (125 atoms): 857 s on 16 vCPUs (AMD EPYC).", "search for the lowest product with the learned potential PET-MAD and D3(BJ) (125 atoms): 467 s on 16 vCPUs (AMD EPYC)."]}